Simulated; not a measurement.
{"property": "local vibrational modes of a defect", "host": "β-Si₃N₄", "formula": "Si3N4", "defect": "Hf on a site of Si paired with P on a site of Si", "symbol": "Hf_Si–P_Si", "charge": "-3", "space_group_of_the_host": "P6_3/m", "series": ["Local modes of P on a site of Si paired with another defect, in β-Si₃N₄", "Local modes of Hf_Si–P_Si in β-Si₃N₄, by charge", "Local modes of Hf_Si–P_Si(-3) across hosts"], "method": "Every value is calculated by DFT, and not measured, in the plane-wave PAW program VASP 6.6.1, and is in the meta-GGA r²SCAN unless it's under another method's name. The cell has 84 sites, on the lattice of r²SCAN in our DFT code, with one mean-value k-point, a cutoff of 500 eV and the PAW files Hf_sv_GW, N_GW_new, P_GW and Si. Its charge has a uniform background, and its forces no correction for that. Each run began with a rough one in PBEsol, from neutral atoms, whose mismatch in charge can set off a BRMIX warning there. The form and spin that it starts from were the lowest at this charge in HSE06, in a search of many sites, shapes and spins in our DFT code, on an earlier build, in which this charge is stable for some Fermi levels. That leaves out states whose carrier spreads into the host's bands. Such a search misses a lower form in about 4% of cases. r²SCAN relaxed that start, and moved the light atom (P#1) by ±0.02 Å along three axes. The other force constants began as the perfect supercell's in r²SCAN, with guessed springs for new bonds. Those that a local mode needs were then calculated, by further moves along it, until at least 95% of it lay along calculated moves. That analysis is by our own code. To compare methods, the screened hybrid HSE06 and the GGAs PBEsol and RPBE were each set to relax the defect in that cell, and to move one light atom there along its stiffest axis. All keep that one lattice. Each method's own would change its values. There is no dispersion term, spin–orbit coupling, temperature or zero-point expansion of the lattice.", "lab_check": "For modes of heavier atoms, r²SCAN passed a check against 45 measured lines in semiconductors, with none in an oxide. It found no mode for one. Its harmonic values of the rest were 2.0% off on average and 9% at worst, and its changes between defects in one host were 8% off, with the right sign in 269 of the 270 that were over 3%. HSE06 was about 2% off, and PBEsol and RPBE 3 to 4% too low. Over both H and heavier atoms, 45 isotope shifts were 4.6% off. Most of the measured lines were read in abstracts, reviews and tables, and no mode in a gap of the host's bands was among them.", "known_error": "In 95 defects in oxides, nitrides and other crystals with wide gaps, a cell of about twice this size changed local modes by 0.5% on average and 2.6% at most, but for one that relaxed otherwise. A 2×2×2 k-mesh changed those of about 120 defects by 0.2% on average and 3% at most. Harder PAW files at 950 eV changed 115 defects' modes by 0.5% on average and 7% at most. Moving every atom changed three defects' by at most 0.2%. A mode near a band's edge can count as local in one cell and not in another, and one can be missed if it's weakly localised, above all in a gap, or if it lies mostly on a displaced neighbour. Under 1,000 cm⁻¹ HSE06's values, which come from its forces, are now and then rough. ", "definitions": "A local mode here lies outside the perfect crystal's phonon bands (over 1% above their top, or in a gap and 2.5% clear of them), and has at least 30% of its kinetic energy on the light atoms and their neighbours. The defect's other atoms may have modes of their own, which are given apart, and only where they were calculated and lie over 2% above the bands. The point group is that of the atoms within about 3 Å of the defect, to 0.05 Å. Modes that it makes degenerate are given as one, at their mean, since the cell's shape and its k-points can split them, and can lower the point group too. Wavenumbers are harmonic unless they're called anharmonic, and are for each element's commonest isotope. Whether a mode shows in infrared absorption or Raman scattering isn't calculated. A light atom's force constants and own wavenumbers are with every other atom held, along its three principal axes, and aren't lines of a spectrum. Its quartiles are those of the wavenumbers among which its kinetic energy along that axis is shared once all atoms move. Inside the host's bands these are rough, since they rest mostly on the perfect crystal's force constants, and are no sharp lines. A small v is a vacancy.", "notes": ["The partly guessed force constants suggest a further mode above the host's bands, on the defect's other atoms. It wasn't calculated, and may be false."], "structure_in_r²SCAN": {"shape": "One Hf lies between the sites, with 6 N at 1.94 to 2.85 Å. One P lies between the sites, with 2 N at 1.84 Å. A 4-fold site of Si is empty, 1.61 Å from the Hf and 1.77 Å from the P. A 4-fold site of Si is empty, 1.40 Å from the Hf and 3.58 Å from the P. The two empty sites are 2.91 Å apart. Those two atoms are 2.68 Å apart. Of the host's other atoms, these have drawn together: N–Si from 3.11 to 1.84 Å.", "point_group": "C1", "atoms_Å": {"P#1": "0.000 0.000 0.000", "N#2": "0.090 -1.821 0.236", "N#3": "1.348 0.306 -1.220", "N#4": "2.406 0.727 1.708", "Hf#5": "1.692 -1.081 1.773"}, "largest_force_left_eV/Å": 0.008}, "electrons_in_r²SCAN": {"net_spin_μB": 0, "least_gap_within_one_spin_at_the_k_point_eV": 2.79, "energies_of_other_net_spins_above_it_unrelaxed_eV": {"2 μB": 2.39}}, "top_of_the_host's_phonon_bands_in_r²SCAN": "1121 cm⁻¹, from the force constants of a perfect cell of 168 sites. Those lack the long-range field of the longest longitudinal optical waves, which may lie higher, or in a gap. Without that field a gap among the optical bands can also close, and a mode in it then isn't listed.", "local_modes": "In r²SCAN none was found about P#1, whose motion is shared among the host's own modes, or only weakly localised.", "light_atoms_in_r²SCAN": [{"atom": "P#1", "neighbours_Å": {"N#2": 1.838, "N#3": 1.843}, "angle_between_them_°": 102, "principal_axes": [{"axis": "-0.28 -0.90 0.33", "force_constant_eV/Å²": 19.4, "own_wavenumber_cm⁻¹": 413, "quartiles_cm⁻¹": [270, 340, 540]}, {"axis": "0.88 -0.38 -0.29", "force_constant_eV/Å²": 14.8, "own_wavenumber_cm⁻¹": 360, "quartiles_cm⁻¹": [190, 300, 400]}, {"axis": "0.38 0.21 0.90", "force_constant_eV/Å²": 8.89, "own_wavenumber_cm⁻¹": 279, "quartiles_cm⁻¹": [190, 280, 300]}]}], "own_wavenumber_of_P#1_along_its_stiffest_axis": {"by_method_cm⁻¹": {"r²SCAN": 413, "HSE06": 422, "PBEsol": 399, "RPBE": 395}, "methods'_range_as_%_of_their_mean": 6.7}, "bonds_by_method_Å": {"mean from P#1 to N#2 and N#3": {"r²SCAN": 1.841, "HSE06": 1.832, "PBEsol": 1.844, "RPBE": 1.856}}, "host_crystal": {"primitive_cell_Å": ["0.0000 0.0000 -2.9061", "3.8027 -6.5865 0.0000", "-7.6055 0.0000 0.0000"], "supercell_matrices": {"84 sites": [[2, 1, 0], [2, -1, -1], [-2, 0, -1]]}}, "run_times": ["r²SCAN relaxation, force constants and local modes, in VASP, in the small cell (84 atoms): 1,047 s on 16 vCPUs (Intel Xeon).", "HSE06 relaxation and displacements, in VASP, in the small cell (84 atoms): 840 s on 16 vCPUs (AMD EPYC).", "PBEsol relaxation and displacements, in VASP, in the small cell (84 atoms): 232 s on 16 vCPUs (AMD EPYC).", "RPBE relaxation and displacements, in VASP, in the small cell (84 atoms): 250 s on 16 vCPUs (Intel Xeon).", "r²SCAN single point at another spin, in VASP, in the small cell (84 atoms): 110 s on 16 vCPUs (AMD EPYC)."]}